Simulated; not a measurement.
{"reaction": "Ru(tmm)(CO)2 + Si(CH3)(OSiH3)3 → Ru(Si(OSiH3)3)(CH3)(tmm)(CO)2", "site": "Si(CH3)(OSiH3)3 stands for a methyl. The surface is a low-k SiOCH.", "fragment": "Ru(tmm)(CO)2 is a fragment of the precursor Ru(tmm)(CO)3, and the cost of making it is left out.", "what": "Oxidative addition. It breaks Si–C, and makes Ru–Si and Ru–C.", "abbreviations": {"tmm": "trimethylenemethane, C4H6"}, "about": "In area-selective deposition, unwanted growth often starts at a few sites or flaws of the surface that should stay bare. This is one first reaction at such a site, of a precursor, a fragment of one, an inhibitor, a co-reactant or a by-product. The second reactant is a small molecule that stands for one site of a surface, and its other groups only cap the bonds that would go on into the solid. It's free in the gas, so it lacks the solid's stiffness, crowding and neighbouring sites, and a cap that bends round and binds can set a value or a trend. Each molecule is taken as a monomer, though some dimerise, as many of Al's do. The entropies and rates are those of two free molecules, so they don't give a chance of sticking to a surface. The reaction was listed by rule, so the same pair may react faster in another way, and its molecules may never have been made. A complex may be held by a cap, and needn't be the lowest. Formulas show which atoms were joined at the start, and no multiple bonds.", "method": {"program": "PySCF 2.15.1, in Gaussian basis sets with density fitting. Elements beyond Kr have scalar-relativistic core potentials, and lighter ones no relativity.", "search": "The learned potential OrbMol-v2 searched each molecule's shapes, conformers and spins. It sought the path from random guesses with the bonds half made, and by drawing the free molecules together, and followed each saddle down on both sides. Isomers of one complex are taken to interconvert freely.", "structures": "The lowest few forms of each molecule and the lowest path's saddles were relaxed in ωB97X-D3(BJ), in def2-TZVP with def2-SVP on C and H. So were that path's intermediates, and the reactants' complex and the deepest one where the potential binds them by over 34 kJ/mol, in one whole spin. That functional also gave the harmonic vibrations (by finite differences), the dipoles, the Mayer bond orders and the Hirshfeld charges, whose free atoms are spherical, spin-restricted Hartree–Fock ones.", "energies": "Single points on those structures in def2-TZVPD, with no counterpoise correction. ωB97M-V is the main method, and each molecule has the spin that is lowest in it. Open shells are unrestricted, and so is a singlet saddle, pair's complex or molecule with a partly filled d shell, where ωB97X-D3(BJ) finds that lower. Those states were tested for stability only in that functional, from which the others start. The d⁰ molecules of Cr, Ru and Os were tested too, unless a doubt says otherwise, but are taken as open shells only where all four functionals prefer that by 8 kJ/mol or more, since exact exchange favours it. Other singlet molecules are restricted and untested. r²SCAN has no exact exchange, and usually puts barriers too low. Spin–orbit coupling is left out, but for the levels of free O, OH and halogen atoms, which are from separate first-order PBE0 runs in our DFT code.", "thermal_terms": "Ideal gases at 1 bar, of rigid rotors with unscaled harmonic vibrations, each in one conformer. The entropy of modes under about 100 cm⁻¹ is damped by Grimme's formula. All the methods share these terms.", "rates": "Transition-state theory from the free reactants over each saddle, with Eckart's tunnelling. That is in series with their meeting, as hard spheres 5 Å across, and with the products' parting, by detailed balance with such a meeting (or for a single product, with its falling apart at kT/h). They're forward rates, in the limit of high pressure, with any complex in a steady state. An error of 10 kJ/mol changes one eightfold at 300 °C. The shared entropies' error can be tenfold too, and isn't in the spread."}, "known_errors": ["Against measurements on small molecules, ωB97M-V missed three of our five marks. Its reaction enthalpies are off by 7 kJ/mol on average (8%) in 27 cases with no transition metal, which passed, and by 20 (24%) in 14 with one, which missed. Its 16 rates of abstraction are off threefold on average, which passed. Its 12 other rates are off twentyfold, and their changes between like cases by 106%, which missed. The worst are its only two of transition metals: Ti(NMe2)4 with NH3 is ten million times too slow, for no known reason, and Fe(CO)4 with H2, which changes spin, 20,000 times too fast. Its 20 activation energies are off by 7 kJ/mol (42%), which missed. In that order CCSD(T), which lacks that Ti case, is off by 6%, 16%, elevenfold, eightfold and 21%. Four more cases have no calculated rate. Nearly all the rates are of silanes and germanes, and none is of Mo, W, Ru, Rh or Ir, nor of an exchange between centres, a silylation, an addition to an oxo or a transfer of O.", "In 47 random cases with a rate, most of them small, a separate search from other random starts gave one over ten times higher in 1 (2%), by 300,000 times, and over ten times lower in 2.", "DFT refines only the potential's lowest saddle for a stage, unless that fails. ", "No site's model was checked against a measurement on a surface. So a small difference between two sites may be chance."], "molecules": {"Ru(tmm)(CO)2": {"spin": "singlet", "charges_e": ["Ru +0.34"], "dipole_D": 1.52, "symmetry_number": 1}, "Si(CH3)(OSiH3)3": {"spin": "singlet", "reacting_bonds": ["Si–C 1.84 Å, order 1.22"], "charges_e": ["Si +0.57"], "dipole_D": 0.15, "symmetry_number": 3}, "Ru(Si(OSiH3)3)(CH3)(tmm)(CO)2": {"spin": "singlet", "reacting_bonds": ["Ru–Si 2.37 Å, order 0.78", "Ru–C 2.17 Å, order 0.90"], "charges_e": ["Ru +0.33"], "dipole_D": 1.88, "symmetry_number": 1}}, "the_parted_bond_in_the_product": "Si–C 4.34 Å, order 0.00", "reaction_enthalpy_at_298_K_kJ_mol": {"ωB97M-V": -13.5, "PW6B95-D3(BJ)": -4.1, "PBE0-D3(BJ)": -14.5, "r²SCAN-D4": -12.4, "range": "10.4 kJ/mol, 93% of their mean size", "signs": "agree"}, "of_which_zero_point_kJ_mol": 7.8, "reaction_entropy_at_298_K_J_mol_K": -208.9, "ωB97M-V_reaction_free_energy_at_1_bar_kJ_mol": {"100 °C": 65.0, "200 °C": 86.4, "300 °C": 107.7, "400 °C": 128.8}, "paths": [{"whole_spin": "singlet", "tries": 248, "path": "The lowest found. A lower one may exist.", "stages": [{"saddle_between": "the reactants' complex and the product, by descents on the potential, whose saddle is like this one", "imaginary_mode_cm-1": "163i", "enthalpy_over_the_free_reactants_at_298_K_kJ_mol": {"ωB97M-V": 23.5, "PW6B95-D3(BJ)": 26.2, "PBE0-D3(BJ)": 25.7, "r²SCAN-D4": 30.3, "range": "6.8 kJ/mol, 26% of their mean size", "signs": "agree"}, "of_which_zero_point_kJ_mol": 6.6, "entropy_at_298_K_J_mol_K": -222.3, "parting": ["Si–C 1.97 Å, order 0.79"], "forming": ["Ru–Si 2.66 Å, order 0.36", "Ru–C 2.38 Å, order 0.36"], "charge_on_the_first_reactants_atoms_e": 0.15, "structure_Å": "Ru 0.00 0.00 0.00; C -0.94 1.53 -1.18; H -0.56 2.54 -1.02; H -2.02 1.45 -1.25; C -0.13 0.61 -1.95; C 1.27 0.71 -1.68; H 1.94 -0.05 -2.08; H 1.71 1.70 -1.53; C -0.66 -0.72 -1.98; H -0.05 -1.52 -2.42; H -1.74 -0.83 -2.12; C 0.80 1.16 1.30; O 1.26 1.91 2.03; C -1.52 -0.20 1.12; O -2.45 -0.16 1.78; C 1.54 -1.79 0.26; H 2.01 -0.87 0.62; H 1.96 -2.07 -0.70; H 1.85 -2.53 1.02; Si -0.24 -2.62 0.37; O -0.31 -2.93 1.98; Si -1.47 -3.72 2.84; H -2.68 -2.88 2.99; H -0.91 -4.03 4.18; H -1.85 -4.99 2.16; O -1.84 -2.68 -0.06; Si -3.37 -2.49 -0.55; H -3.57 -3.20 -1.84; H -4.29 -3.06 0.47; H -3.69 -1.06 -0.75; O 0.28 -3.94 -0.47; Si -0.55 -4.98 -1.43; H -1.04 -4.27 -2.65; H -1.71 -5.58 -0.72; H 0.38 -6.06 -1.84"}], "lowest_complexes_found": [{"what": "the reactants' complex", "enthalpy_over_the_free_reactants_at_298_K_kJ_mol": {"ωB97M-V": -133.4, "PW6B95-D3(BJ)": -123.6, "PBE0-D3(BJ)": -136.8, "r²SCAN-D4": -129.8, "range": "13.2 kJ/mol, 10% of their mean size", "signs": "agree"}, "entropy_at_298_K_J_mol_K": -204.5, "parting": ["Si–C 1.84 Å, order 1.22"], "forming": ["Ru–Si 4.15 Å, order 0.00", "Ru–C 4.45 Å, order 0.00"], "other_bonds_between_the_two": ["Ru–Si 2.43 Å, order 0.62", "Ru–H 1.64 Å, order 0.49", "C–Si 2.85 Å, order 0.14"], "charge_on_the_first_reactants_atoms_e": 0.15}]}], "rates": {"°C": [100, 200, 300, 400], "log10_rate_constant_cm3_per_molecule_and_s": {"ωB97M-V": [-21.3, -20.4, -19.8, -19.4], "PW6B95-D3(BJ)": [-21.7, -20.7, -20.1, -19.6], "PBE0-D3(BJ)": [-21.6, -20.7, -20.0, -19.5], "r²SCAN-D4": [-22.3, -21.2, -20.4, -19.9], "range": [1.0, 0.8, 0.6, 0.5]}, "ωB97M-V_log10_chance_per_collision": [-11.7, -10.8, -10.3, -9.8], "ωB97M-V_limited_at_300_°C_by": "a saddle", "ωB97M-V_tunnelling_factor_at_the_highest_saddle": [1.0, 1.0, 1.0, 1.0]}, "doubts": ["Some of these results are doubtful; see the notes after them."], "notes_on_the_results": {"doubts": ["The pair has a bound form at -133 kJ/mol in ωB97M-V, far under both the free reactants and the products. Unless only a cap holds that, the molecule may stay on the site instead, or react in another way.", "The product's values are for its lowest isomer, whose new ligands are 145° apart. The path may end in a higher isomer that has them side by side, and no way between the two was sought."]}, "run_times": ["search over shapes, conformers and spins, with the learned potential OrbMol-v2, 2 runs (15 to 20 atoms): 71 to 109 s each on 4 vCPUs (AMD EPYC).", "ωB97X-D3(BJ) relaxations and vibrations, and single points in four functionals, in PySCF (15 atoms): 1,134 s on 8 vCPUs (AMD EPYC).", "ωB97X-D3(BJ) relaxations and vibrations, and single points in four functionals, in PySCF (20 atoms): 697 s on 16 vCPUs (AMD EPYC).", "search over shapes, conformers and spins, with the learned potential OrbMol-v2 (35 atoms): 428 s on 16 vCPUs (AMD EPYC).", "ωB97X-D3(BJ) relaxations and vibrations, and single points in four functionals, in PySCF (35 atoms): 13,282 s on 32 vCPUs (Intel Xeon).", "search for a reaction's path, with the learned potential OrbMol-v2, 2 runs (35 atoms): 2,877 to 2,955 s each on 16 vCPUs (AMD EPYC).", "ωB97X-D3(BJ) saddle search and vibrations, and single points in four functionals, in PySCF (35 atoms): 7,094 s on 32 vCPUs (AMD EPYC).", "ωB97X-D3(BJ) relaxation of a complex, its vibrations, and single points in four functionals, in PySCF (35 atoms): 17,218 s on 32 vCPUs (Intel Xeon)."]}